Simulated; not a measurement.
{"formula": "Sc2Pd6Al", "space_group": "R-3m", "property": "orbital make-up of the electronic states", "method": {"name": "r²SCAN, with Löwdin's projections of the states", "program": "our DFT code", "known_error": "In our tests on 61 crystals, our DFT code and VASP agreed within 0.05 eV on a centre and 1 point on a share nine times in ten, but another choice of orbitals often changes a share by 10 to 60% of itself, and typically moves a centre by 0.1 eV, or by 0.3 for an early metal's d and 0.7 for a metal's p."}, "notes": ["Our DFT code projects the states on free atoms' orbitals, made orthogonal by Löwdin's method, and our own script averages over energy, so counts and shares are approximate.", "A shell's centre is the mean energy of the middle 80% of its filled states, over all its element's atoms, and its marks are the means around their 10% and 90% points. Its count includes its share of the bonds, so a formally empty shell has one too.", "Energies are from the Fermi level, and states are counted down to −12 eV, or −17 for Sc 3d and Al 3p. A shell may have gaps between its marks, so its centre is a mean and needn't be a level. Weight in a distant band can pull a mark far out, and the centre too.", "Densities of states are of both spins, and are converged to about 5%, except beside narrow peaks and in dips. Those at the Fermi level are averaged over about 0.1 eV, so beside a steep edge they take in its tail.", "The rest of the states lies in shells that aren't named, such as most elements' outer s, or in no orbital, as between the atoms. Most metals' empty p shells aren't projected on, so their neighbours' counts and shares take in part of that weight.", "The d shell of Sc is wide enough to take in part of the neighbours' states, so its weight in the filled states and at the Fermi level can be too high."], "structure": {"cell": {"a": 5.513, "c": 17.13}, "sites": [["Sc", "6c", 0, 0, 0.2791], ["Pd", "18h", 0.1632, 0.8368, 0.5654], ["Al", "3a", 0, 0, 0]], "relaxed_in": "r²SCAN", "starting_structure": "a guess, made by putting other elements into a known structure and scaling its cell"}, "values": {"filled_shells": {"Sc 3d": {"electrons_per_atom": 1.6, "centre_eV": -2.5, "lower_mark_eV": -4.7, "upper_mark_eV": -0.4}, "Pd 4d": {"electrons_per_atom": 9.4, "centre_eV": -3.21, "lower_mark_eV": -4.8, "upper_mark_eV": -1.5}, "Al 3p": {"electrons_per_atom": 2.1, "centre_eV": -3.67, "lower_mark_eV": -5.6, "upper_mark_eV": -0.8}}, "states_at_the_fermi_level_per_eV_per_atom": 0.33, "mean_states_per_eV_per_atom_in_ranges_from_the_fermi_level": {"−1.5 to 0 eV": 0.56, "−0.3 to 0 eV": 0.33, "0 to 0.3 eV": 0.32, "0 to 1.5 eV": 0.61}, "shares_at_the_fermi_level_percent": {"Sc 3d": 32, "Pd 4d": 23, "Al 3p": 9, "the rest": 35}, "states_at_the_fermi_level_per_eV_per_atom_of_its_element": {"Sc 3d": 0.47, "Pd 4d": 0.11, "Al 3p": 0.27}}, "ground_state": {"method": "r²SCAN", "program": "our DFT code", "energy_above_hull_meV_per_atom": 142, "magnetic_order": "none"}, "notes_on_the_results": {"notes": ["Within 1.5 eV of the Fermi level the density of states, per eV and atom and averaged over about 0.1 eV, is highest (1.47) at the upper end of that range. Within 1.5 eV of the Fermi level it is lowest (0.31) at +0.10 eV."]}, "run_times": {"this_property": ["Our DFT code, r²SCAN single point with density of states (9 atoms, 8×8×8 k-mesh, 14×14×14 k-mesh for the density of states): 21 s on 16 vCPUs (AMD EPYC)."]}}